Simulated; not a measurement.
{"series": "Ta at the Σ7 (321)[-111] symmetric tilt boundary of fcc metals", "what_changes": "the host", "about": "These values are gathered from the members' own records, and the series may have further members that aren't given here. A pair of members is compared in the methods that have both. The methods disagree on it if two put it in opposite orders, each by more than any stated margin, and it's otherwise too close to tell if one is within that margin. Signs are counted likewise. A percentage is null where the mean size is within the margin. Agreement between methods doesn't show that they're right.", "quantities": [{"quantity": "segregation energy, in eV: the guest's lowest form at the boundary less its lowest in the bulk, so negative where it's bound", "methods_and_checks": ["r²SCAN relaxations, from a learned potential's search, with the other methods as single points on those structures, scaled to their own lattices. They're at 0 K, with one guest in a small periodic cell. In our tests on 14 cases in metals, twice the area moved the lowest segregation energy by 0.04 eV on average (6% of the mean size, and at most 0.20 eV), and the change in the work of separation by 0.05 eV on average (5% of the mean size, and at most 0.39 eV). Harder searches on other potentials found a form over 0.05 eV lower, in the bulk or at the boundary, in none of 40 random cases, and on the faces in 1 of 40. This sort missed its lab check, of segregation energies in metals. Differences between guests' enthalpies in one metal were off by 0.43 eV, or 139% of their measured size. The median of three of our higher-energy boundaries stood for a polycrystal. Ours is the lowest site's energy at 0 K, while a measurement is made hot, and averages over many sites."], "members": [{"member": "Cu", "r²SCAN": -0.78, "PBEsol": -0.79, "RPBE": -0.59}, {"member": "Rh", "r²SCAN": -0.06, "PBEsol": -0.12, "RPBE": -0.05}, {"member": "Ir", "r²SCAN": -0.16, "PBEsol": -0.19, "RPBE": -0.16}], "agreement": {"margin": 0.05, "all methods": {"on_each_member's_sign": {"agree": 2, "disagree": 0, "too_close_to_tell": 1}, "on_each_pair's_order": {"agree": 3, "disagree": 0}}, "PBEsol against r²SCAN": {"on_each_member's_sign": {"agree": 3, "disagree": 0}, "on_each_pair's_order": {"agree": 3, "disagree": 0}, "mean_difference": -0.0333, "mean_absolute_difference_as_percent_of_the_mean_size": 10.0, "mean_absolute_difference_in_changes_between_members_as_percent_of_their_mean_size": 6.9}, "RPBE against r²SCAN": {"on_each_member's_sign": {"agree": 2, "disagree": 0, "too_close_to_tell": 1}, "on_each_pair's_order": {"agree": 3, "disagree": 0}, "mean_difference": 0.0667, "mean_absolute_difference_as_percent_of_the_mean_size": 20.0, "mean_absolute_difference_in_changes_between_members_as_percent_of_their_mean_size": 26.4}}}, {"quantity": "change in the ideal work of separation, in eV for each guest, when the boundary is parted into two free faces, with the guest in its lowest form on or just under either face", "methods_and_checks": ["r²SCAN relaxations, from a learned potential's search, with the other methods as single points on those structures, scaled to their own lattices. They're at 0 K, with one guest in a small periodic cell. In our tests on 14 cases in metals, twice the area moved the lowest segregation energy by 0.04 eV on average (6% of the mean size, and at most 0.20 eV), and the change in the work of separation by 0.05 eV on average (5% of the mean size, and at most 0.39 eV). Harder searches on other potentials found a form over 0.05 eV lower, in the bulk or at the boundary, in none of 40 random cases, and on the faces in 1 of 40. This sort passed its lab check, of the sign of a guest's effect on cohesion in metals. Most of those measurements are loose, and the size of the change is unchecked."], "members": [{"member": "Cu", "r²SCAN": 0.29, "PBEsol": 0.32, "RPBE": 0.15}, {"member": "Rh", "note": "In r²SCAN, on the faces, the cell without the guest is magnetic, which may be an artefact.", "r²SCAN": -0.26, "PBEsol": -0.21, "RPBE": -0.24}, {"member": "Ir", "r²SCAN": -0.17, "PBEsol": -0.14, "RPBE": -0.16}], "agreement": {"margin": 0.05, "all methods": {"on_each_member's_sign": {"agree": 3, "disagree": 0}, "on_each_pair's_order": {"agree": 3, "disagree": 0}}, "PBEsol against r²SCAN": {"on_each_member's_sign": {"agree": 3, "disagree": 0}, "on_each_pair's_order": {"agree": 3, "disagree": 0}, "mean_difference": 0.0367, "mean_absolute_difference_as_percent_of_the_mean_size": 15.3, "mean_absolute_difference_in_changes_between_members_as_percent_of_their_mean_size": 3.6}, "RPBE against r²SCAN": {"on_each_member's_sign": {"agree": 3, "disagree": 0}, "on_each_pair's_order": {"agree": 3, "disagree": 0}, "mean_difference": -0.0367, "mean_absolute_difference_as_percent_of_the_mean_size": 23.6, "mean_absolute_difference_in_changes_between_members_as_percent_of_their_mean_size": 29.1}}}]}